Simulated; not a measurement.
{"formula": "La3CO2", "space_group": "Fddd", "property": "plasma frequency and Fermi velocity", "method": {"name": "r²SCAN", "program": "The DFT code and BoltzTraP2 26.3.1", "known_error": "In our tests on 28 metals, its plasma frequencies missed the measured ones by 13% in the median and were mostly too high, most of all in the magnets Fe and FeSn, at 1.7 and 2.6 times the measured."}, "notes": ["BoltzTraP2 interpolated the bands from 1513 irreducible k-points. The sums over the Fermi surface are at 300 K, without spin–orbit coupling. The plasma frequency is Drude's, unscreened. All electrons are taken to have one mean free path λ, which isn't calculated. Correlations that make electrons heavier are left out."], "values": {"plasma_frequency_eV": 3.85, "rms_fermi_velocity_1e5_m_per_s": 6.51, "resistivity_times_mean_free_path_1e-16_ohm_m2": 22.1, "lowest_plasma_frequency_eV": 3.59, "highest_plasma_frequency_eV": 4.02, "resistivity_times_mean_free_path_along_best_axis_1e-16_ohm_m2": 20.1, "resistivity_times_mean_free_path_along_worst_axis_1e-16_ohm_m2": 25.7}, "structure": {"origin_choice": 2, "cell": {"a": 7.443, "b": 10.568, "c": 22.495}, "sites": [["La", "16e", 0.3722, 0.125, 0.125], ["La", "32h", 0.1239, 0.3745, 0.2087], ["C", "16g", 0.125, 0.125, 0.0424], ["O", "16g", 0.125, 0.125, 0.3722], ["O", "16g", 0.125, 0.125, 0.5376]], "relaxed_in": "r²SCAN", "starting_structure": "a guess, made by putting other elements into another crystal's structure, and relaxing or resizing it with learned potentials"}, "ground_state": {"method": "r²SCAN", "program": "dft", "energy_above_hull_meV_per_atom": 0, "magnetic_order": "none"}, "notes_on_the_results": {"notes": ["The plasma frequency is 4.02 eV along a, 3.92 along b and 3.59 along c, with a root mean square of 3.85. On their own k-mesh, these sums have 0.25 states per eV and atom at the Fermi level.", "The resistivity times λ is 20.1 × 10⁻¹⁶ Ω m² along a, 21.2 along b and 25.7 along c, with a harmonic mean of 22.1."]}, "run_times": {"this_property": ["r²SCAN single point with band energies, 10 runs (24 atoms, 96 k-points): from 25 s (bands at 40 k-points) to 2.6 min (bands at 756 k-points) on 16 vCPUs, summing to 13 min.", "BoltzTraP2, band interpolation and Boltzmann transport, 5 runs (24 atoms): from 3 s (6 bands, 40 irreducible k-points) to 15 s (8 bands, 1,513 irreducible k-points) on 4 vCPUs (AMD EPYC), summing to 31 s.", "Together these used 3.5 vCPU-hours."]}}